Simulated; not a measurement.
{"property": "local vibrational modes of a defect", "host": "rutile SnO₂", "formula": "SnO2", "defect": "In on a site of Sn paired with N on a site of O", "symbol": "In_Sn–N_O", "charge": "+3", "space_group_of_the_host": "P4_2/mnm", "series": ["Local modes of N on a site of O paired with another defect, in rutile SnO₂", "Local modes of In_Sn–N_O in rutile SnO₂, by charge", "Local modes of In_Sn–N_O(+3) across hosts"], "method": "Every value is calculated by DFT, and not measured, in the plane-wave PAW program VASP 6.6.1, and is in the meta-GGA r²SCAN unless it's under another method's name. The cell has 72 sites, on the lattice of r²SCAN in our DFT code, with one mean-value k-point, a cutoff of 500 eV and the PAW files In_d, N_GW_new, O_GW_new and Sn_d. Its charge has a uniform background, and its forces no correction for that. Each run began with a rough one in PBEsol, from neutral atoms, whose mismatch in charge can set off a BRMIX warning there. The form and spin that it starts from were the lowest at this charge in HSE06, in a search of many sites, shapes and spins in our DFT code, on an earlier build, in which this charge is stable for some Fermi levels. That leaves out states whose carrier spreads into the host's bands. Such a search misses a lower form in about 4% of cases. r²SCAN relaxed that start, and moved the light atom (N#1) by ±0.02 Å along three axes. The other force constants began as the perfect supercell's in r²SCAN, with guessed springs for new bonds. Those that a local mode needs were then calculated, by further moves along it, until at least 95% of it lay along calculated moves. That analysis is by our own code. To compare methods, the screened hybrid HSE06 and the GGAs PBEsol and RPBE were each set to relax the defect in that cell, and to move it there along the highest of those modes, up to three (only the highest of a degenerate set), allowing for a small change in their shape. All keep that one lattice. Each method's own would change its values. There is no dispersion term, spin–orbit coupling, temperature or zero-point expansion of the lattice.", "lab_check": "For modes of heavier atoms, r²SCAN passed a check against 45 measured lines in semiconductors, with none in an oxide. It found no mode for one. Its harmonic values of the rest were 2.0% off on average and 9% at worst, and its changes between defects in one host were 8% off, with the right sign in 269 of the 270 that were over 3%. HSE06 was about 2% off, and PBEsol and RPBE 3 to 4% too low. Over both H and heavier atoms, 45 isotope shifts were 4.6% off. Most of the measured lines were read in abstracts, reviews and tables, and no mode in a gap of the host's bands was among them.", "known_error": "In 95 defects in oxides, nitrides and other crystals with wide gaps, a cell of about twice this size changed local modes by 0.5% on average and 2.6% at most, but for one that relaxed otherwise. A 2×2×2 k-mesh changed those of about 120 defects by 0.2% on average and 3% at most. Harder PAW files at 950 eV changed 115 defects' modes by 0.5% on average and 7% at most. Moving every atom changed three defects' by at most 0.2%. A mode near a band's edge can count as local in one cell and not in another, and one can be missed if it's weakly localised, above all in a gap, or if it lies mostly on a displaced neighbour. Under 1,000 cm⁻¹ HSE06's values, which come from its forces, are now and then rough. ", "definitions": "A local mode here lies outside the perfect crystal's phonon bands (over 1% above their top, or in a gap and 2.5% clear of them), and has at least 30% of its kinetic energy on the light atoms and their neighbours. The defect's other atoms may have modes of their own, which are given apart, and only where they were calculated and lie over 2% above the bands. The point group is that of the atoms within about 3 Å of the defect, to 0.05 Å. Modes that it makes degenerate are given as one, at their mean, since the cell's shape and its k-points can split them, and can lower the point group too. Wavenumbers are harmonic unless they're called anharmonic, and are for each element's commonest isotope. Whether a mode shows in infrared absorption or Raman scattering isn't calculated. A light atom's force constants and own wavenumbers are with every other atom held, along its three principal axes, and aren't lines of a spectrum. Its quartiles are those of the wavenumbers among which its kinetic energy along that axis is shared once all atoms move. Inside the host's bands these are rough, since they rest mostly on the perfect crystal's force constants, and are no sharp lines. A small v is a vacancy.", "notes": ["The perfect host's force constants were calculated with the PAW file Sn_d_GW in place of Sn_d."], "structure_in_r²SCAN": {"shape": "One In lies between the sites, with 4 O at 1.97 to 2.25 Å and 1 N at 2.30 Å. One N lies between the sites, with 2 O at 1.35 to 1.38 Å and 1 In at 2.30 Å. A 3-fold site of O is empty, 2.86 Å from the In and 1.98 Å from the N. A 6-fold site of Sn is empty, 1.20 Å from the In and 1.11 Å from the N. The two empty sites are 2.07 Å apart. Those two atoms are 2.30 Å apart.", "point_group": "C1", "atoms_Å": {"N#1": "0.000 0.000 0.000", "O#2": "0.458 1.266 0.036", "O#3": "0.108 -0.565 -1.250", "In#4": "-2.277 0.285 0.219"}, "largest_force_left_eV/Å": 0.009}, "electrons_in_r²SCAN": {"net_spin_μB": 1, "moments_in_the_atoms'_spheres_μB": {"N#1": 0.49, "O#2": 0.18, "O#3": 0.06}, "least_gap_within_one_spin_at_the_k_point_eV": 1.96, "energies_of_other_net_spins_above_it_unrelaxed_eV": {"3 μB": 2.83}}, "top_of_the_host's_phonon_bands_in_r²SCAN": "774 cm⁻¹, from the force constants of a perfect cell of 120 sites. Those lack the long-range field of the longest longitudinal optical waves, which may lie higher, or in a gap. Without that field a gap among the optical bands can also close, and a mode in it then isn't listed.", "local_modes": [{"r²SCAN_wavenumber_cm⁻¹": 1080, "degeneracy": 1, "lies": "40% above the host's phonon bands", "shares_of_its_kinetic_energy": {"N#1": 0.54, "O#2": 0.34, "O#3": 0.12}, "moves_for_a_longest_of_1": {"N#1": "-0.50 -0.62 0.61", "O#2": "0.31 0.65 -0.17", "O#3": "0.08 -0.06 -0.42"}, "changes_of_bonds_with_those_moves": {"N#1–O#2": 1.45, "N#1–O#3": 0.75, "N#1–In#4": -0.48}, "direction_of_N#1's_move": "53° from the c axis", "isotopes_in_r²SCAN": [{"change": "¹⁵N in place of ¹⁴N at N#1", "wavenumber_cm⁻¹": 1061, "shift_cm⁻¹": -19.4}, {"change": "¹⁸O in place of ¹⁶O at O#2", "wavenumber_cm⁻¹": 1060, "shift_cm⁻¹": -20.0}], "by_method_cm⁻¹": {"r²SCAN": 1080, "HSE06": 1165, "PBEsol": 1053, "RPBE": 1033}, "methods'_range_as_%_of_their_mean": 12.2}, {"r²SCAN_wavenumber_cm⁻¹": 861, "degeneracy": 1, "lies": "11% above the host's phonon bands", "motion": "N#1 moves to and fro between O#2 and O#3, lengthening one distance as it shortens the other: an asymmetric stretch.", "shares_of_its_kinetic_energy": {"N#1": 0.55, "O#3": 0.21, "O#2": 0.1}, "moves_for_a_longest_of_1": {"N#1": "0.00 0.66 0.75", "O#2": "-0.14 -0.36 -0.12", "O#3": "0.10 -0.17 -0.54"}, "changes_of_bonds_with_those_moves": {"N#1–O#2": -1.03, "N#1–O#3": 1.52, "N#1–In#4": -0.15}, "direction_of_N#1's_move": "41° from the c axis", "isotopes_in_r²SCAN": [{"change": "¹⁵N in place of ¹⁴N at N#1", "wavenumber_cm⁻¹": 846, "shift_cm⁻¹": -15.7}, {"change": "¹⁸O in place of ¹⁶O at O#3", "wavenumber_cm⁻¹": 851, "shift_cm⁻¹": -10.0}], "by_method_cm⁻¹": {"r²SCAN": 861, "HSE06": 966, "PBEsol": 882, "RPBE": 839}, "methods'_range_as_%_of_their_mean": 14.3}], "modes_above_the_bands_on_the_defect's_other_atoms": [{"r²SCAN_wavenumber_cm⁻¹": 806, "atom_with_the_largest_share": "O (21%), 3.0 Å from the nearest light atom, with In at 1.97 Å, Sn at 2.05 Å, Sn at 2.05 Å and O at 2.54 Å"}, {"r²SCAN_wavenumber_cm⁻¹": 798, "atom_with_the_largest_share": "O (19%), 3.0 Å from the nearest light atom, with In at 1.97 Å, Sn at 2.05 Å, Sn at 2.05 Å and O at 2.54 Å"}], "light_atoms_in_r²SCAN": [{"atom": "N#1", "neighbours_Å": {"O#2": 1.347, "O#3": 1.376, "In#4": 2.305}, "principal_axes": [{"axis": "0.51 0.58 -0.63", "force_constant_eV/Å²": 37.0, "own_wavenumber_cm⁻¹": 847, "quartiles_cm⁻¹": [380, 1080, 1080]}, {"axis": "-0.03 -0.72 -0.69", "force_constant_eV/Å²": 24.9, "own_wavenumber_cm⁻¹": 696, "quartiles_cm⁻¹": [310, 860, 860]}, {"axis": "0.86 -0.38 0.35", "force_constant_eV/Å²": 6.55, "own_wavenumber_cm⁻¹": 357, "quartiles_cm⁻¹": [310, 370, 380]}]}], "bonds_by_method_Å": {"mean from N#1 to O#2 and O#3": {"r²SCAN": 1.361, "HSE06": 1.342, "PBEsol": 1.353, "RPBE": 1.369}}, "host_crystal": {"primitive_cell_Å": ["0.0000 0.0000 3.2007", "4.7596 0.0000 0.0000", "0.0000 4.7596 0.0000"], "supercell_matrices": {"72 sites": [[-3, 0, 0], [1, -2, 0], [0, 1, 2]]}}, "run_times": ["r²SCAN relaxation, force constants and local modes, in VASP, in the small cell (72 atoms): 7,980 s on 16 vCPUs (AMD EPYC).", "HSE06 relaxation and displacements, in VASP, in the small cell (72 atoms): 6,995 s on 32 vCPUs (AMD EPYC).", "PBEsol relaxation and displacements, in VASP, in the small cell (72 atoms): 881 s on 16 vCPUs (Intel Xeon).", "RPBE relaxation and displacements, in VASP, in the small cell (72 atoms): 1,153 s on 16 vCPUs (AMD EPYC).", "r²SCAN single point at another spin, in VASP, in the small cell (72 atoms): 179 s on 16 vCPUs (Intel Xeon)."]}